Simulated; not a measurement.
{"series": "Adsorption of oxidants on bare β-Ga₂O₃(010)", "what_changes": "the oxidant", "about": "These values are gathered from the members' own records, and the series may have further members that aren't given here. A pair of members is compared in the methods that have both. The methods disagree on it if two put it in opposite orders, each by more than any stated margin, and it's otherwise too close to tell if one is within that margin. Signs are counted likewise. A percentage is null where the mean size is within the margin. Agreement between methods doesn't show that they're right.", "quantities": [{"quantity": "adsorption energy, in eV", "methods_and_checks": ["Plane-wave PAW DFT, with one adsorbate in a periodic slab's cell. A learned potential proposed the poses, r²SCAN+rVV10 relaxed the best, and the other functionals took its lowest structure, which they relaxed again on metals and left as it was elsewhere, so another form may be lower in them. Each value is for the lowest structure found in which the adsorbate stays whole, counted from the clean slab and the free adsorbate, and is negative for binding. A member that reacted in every start, or in effect in its lowest structure, is missing. Reactions weren't searched for and no barrier was calculated, so a member with no remark on a lower product may be only metastable too. Members can also differ in their cell, as each one's coverage shows, and unlike surfaces in their slab's thickness and in how fully they're ended."], "members": [{"member": "H2O", "note": "0.7 per nm²; O bonded to the surface's Ga at 1.94 Å, hydrogen-bonded; counted from a metastable form of the clean slab", "r²SCAN+rVV10": -1.75, "rev-vdW-DF2": -1.53, "RPBE-D3": -1.33, "HSE06-D3": -1.65, "ωB97M-V": -1.65}, {"member": "H2O2", "note": "0.7 per nm²; O bonded to the surface's Ga at 2.07 Å, hydrogen-bonded; counted from a metastable form of the clean slab; the search also met a lower product of a reaction, at -3.40 eV in r²SCAN+rVV10", "r²SCAN+rVV10": -2.41, "rev-vdW-DF2": -2.13, "RPBE-D3": -1.84, "HSE06-D3": -2.15, "ωB97M-V": -2.27}, {"member": "O2", "note": "0.7 per nm²; O bonded to the surface's Ga at 1.97 Å; counted from a metastable form of the clean slab; on a denser k-mesh than usual; this state may have a partly filled band, so its energy may depend more than usual on the coverage; its class is unchecked against measurements; its own record has a doubt", "r²SCAN+rVV10": -0.42, "rev-vdW-DF2": -0.45, "RPBE-D3": -0.19}, {"member": "O3", "note": "0.7 per nm²; O bonded to the surface's Ga at 1.95 Å; counted from a metastable form of the clean slab; on a denser k-mesh than usual; this state may have a partly filled band, so its energy may depend more than usual on the coverage; its own record has a doubt", "r²SCAN+rVV10": -2.06, "rev-vdW-DF2": -1.69, "RPBE-D3": -1.43}, {"member": "N2O", "note": "0.7 per nm²; N bonded to the surface's Ga at 2.17 Å; counted from a metastable form of the clean slab", "r²SCAN+rVV10": -0.7, "rev-vdW-DF2": -0.52, "RPBE-D3": -0.4, "HSE06-D3": -0.6, "ωB97M-V": -0.62}, {"member": "CO2", "note": "0.7 per nm²; C bonded to the surface's O at 1.35 Å; counted from a metastable form of the clean slab", "r²SCAN+rVV10": -1.7, "rev-vdW-DF2": -1.26, "RPBE-D3": -0.83, "HSE06-D3": -1.67, "ωB97M-V": -1.71}], "agreement": {"margin": 0.05, "all methods": {"on_each_member's_sign": {"agree": 6, "disagree": 0}, "on_each_pair's_order": {"agree": 14, "disagree": 1}}, "rev-vdW-DF2 against r²SCAN+rVV10": {"on_each_member's_sign": {"agree": 6, "disagree": 0}, "on_each_pair's_order": {"agree": 14, "disagree": 0, "too_close_to_tell": 1}, "mean_difference": 0.243, "mean_absolute_difference_as_percent_of_the_mean_size": 16.8, "mean_absolute_difference_in_changes_between_members_as_percent_of_their_mean_size": 21.2}, "RPBE-D3 against r²SCAN+rVV10": {"on_each_member's_sign": {"agree": 6, "disagree": 0}, "on_each_pair's_order": {"agree": 14, "disagree": 0, "too_close_to_tell": 1}, "mean_difference": 0.503, "mean_absolute_difference_as_percent_of_the_mean_size": 33.4, "mean_absolute_difference_in_changes_between_members_as_percent_of_their_mean_size": 30.8}, "HSE06-D3 against r²SCAN+rVV10": {"on_each_member's_sign": {"agree": 4, "disagree": 0}, "on_each_pair's_order": {"agree": 5, "disagree": 0, "too_close_to_tell": 1}, "mean_difference": 0.123, "mean_absolute_difference_as_percent_of_the_mean_size": 7.5, "mean_absolute_difference_in_changes_between_members_as_percent_of_their_mean_size": 13.3}, "ωB97M-V against r²SCAN+rVV10": {"on_each_member's_sign": {"agree": 4, "disagree": 0}, "on_each_pair's_order": {"agree": 5, "disagree": 0, "too_close_to_tell": 1}, "mean_difference": 0.0775, "mean_absolute_difference_as_percent_of_the_mean_size": 5.0, "mean_absolute_difference_in_changes_between_members_as_percent_of_their_mean_size": 9.1}}}]}